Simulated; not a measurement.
{"formula": "Ta2Rh5Pt", "space_group": "Pbam", "property": "Bader charges", "method": {"name": "r²SCAN, with Bader's analysis of the density", "program": "our DFT code", "known_error": "In our tests on over 100 crystals, our DFT code's and VASP's mean charges of an element differed by 0.01 e in the median, and by about 0.3 e at most, in perchlorates, where our DFT code's match a calculation with all the electrons."}, "notes": ["A Bader charge is not an oxidation state: in a salt it's usually smaller, and in an alloy it also counts how the atoms share the space.", "Our own script averages the atoms' charges, and gives any maximum of the density on a bond between two like atoms of a non-metal or metalloid to those atoms.", "Electrons between the atoms, as in an electride, count as an atom's unless the density has a maximum there.", "The values leave out spin–orbit coupling."], "structure": {"cell": {"a": 5.475, "b": 10.954, "c": 3.894}, "sites": [["Ta", "4g", 0.2414, 0.1279, 0], ["Rh", "2b", 0, 0, 0.5], ["Rh", "4g", 0.2485, 0.3742, 0], ["Rh", "4h", 0.0042, 0.7505, 0.5], ["Pt", "2d", 0, 0.5, 0.5]], "relaxed_in": "r²SCAN", "starting_structure": "a guess, made by putting other elements into another crystal's structure, and relaxing or resizing it with learned potentials"}, "values": {"mean_charges_e": {"Ta": 1.64, "Rh": -0.48, "Pt": -0.86}, "mean_basin_volumes_Å3": {"Ta": 12.1, "Rh": 15.1, "Pt": 17.3}}, "ground_state": {"method": "r²SCAN", "program": "our DFT code", "energy_above_hull_meV_per_atom": 0, "magnetic_order": "none"}, "run_times": {"this_property": ["Our DFT code, r²SCAN single point with Bader charges (16 atoms, 378 k-points): 28 s on 16 vCPUs (Intel Xeon)."]}}